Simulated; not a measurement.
{"formula": "BaBi2Ta2O9", "space_group": "Cmc2_1", "property": "orbital make-up of the electronic states", "method": {"name": "r²SCAN, with Löwdin's projections of the states", "program": "our DFT code", "known_error": "In our tests on 61 crystals, our DFT code and VASP agreed within 0.05 eV on a centre and 1 point on a share nine times in ten, but another choice of orbitals often changes a share by 10 to 60% of itself, and typically moves a centre by 0.1 eV, or by 0.3 for an early metal's d and 0.7 for a metal's p."}, "notes": ["Our DFT code projects the states on free atoms' orbitals, made orthogonal by Löwdin's method, and our own script averages over energy, so counts and shares are approximate.", "A shell's centre is the mean energy of the middle 80% of its filled states, over all its element's atoms, and its marks are the means around their 10% and 90% points. Its count includes its share of the bonds, so a formally empty shell has one too.", "What a shell has below the lowest energy that is counted, as in the 2s bands of N, O and F, is left out, so its count can be short.", "Energies are from the valence-band top, and states are counted down to −12 eV, or −17 for Ba 5p and Bi 6s. A shell may have gaps between its marks, so its centre is a mean and needn't be a level. Weight in a distant band can pull a mark far out, and the centre too.", "The shares of the highest filled and the lowest empty state are means over any states that are degenerate with them. Those within 0.3 eV can differ, since a flatter band nearby can outweigh that state.", "The rest of the states lies in shells that aren't named, such as most elements' outer s, or in no orbital, as between the atoms. Most metals' empty p shells aren't projected on, so their neighbours' counts and shares take in part of that weight.", "The empty d shell of Ba is projected on for the shares, and not for the counts.", "The d shell of Ba is wide enough to take in part of the neighbours' states, so its weight in the filled states can be too high.", "These states are calculated without spin–orbit coupling, which would split Ba 5p, Bi 6p and Ta 5d.", "The remaining notes are on the crystal's structure and ground state.", "The crystal's structure is within 0.1 Å of space group Fmm2."], "structure": {"cell": {"a": 25.301, "b": 5.602, "c": 5.637}, "sites": [["Ba", "4a", 0, 0.2499, 0], ["Bi", "8b", 0.201, 0.2517, 0.1176], ["Ta", "8b", 0.0855, 0.2501, 0.506], ["O", "4a", 0, 0.2491, 0.4933], ["O", "8b", 0.0786, 0.4994, 0.2441], ["O", "8b", 0.0791, 0.0008, 0.244], ["O", "8b", 0.1594, 0.2528, 0.4816], ["O", "8b", 0.25, 0.4988, 0.8089]], "relaxed_in": "r²SCAN", "starting_structure": "a guess, made by putting other elements into another crystal's structure, and relaxing or resizing it with learned potentials"}, "values": {"filled_shells": {"Ba 5p": {"electrons_per_atom": 5.9, "centre_eV": -9.94, "lower_mark_eV": -10.2, "upper_mark_eV": -7.6}, "Bi 6s": {"electrons_per_atom": 1.7, "centre_eV": -7.89, "lower_mark_eV": -9.6, "upper_mark_eV": -0.9}, "Bi 6p": {"electrons_per_atom": 1.3, "centre_eV": -3.13, "lower_mark_eV": -4.6, "upper_mark_eV": -0.9}, "Ta 5d": {"electrons_per_atom": 2.4, "centre_eV": -3.59, "lower_mark_eV": -5.3, "upper_mark_eV": -1.9}, "O 2p": {"electrons_per_atom": 5.0, "centre_eV": -2.2, "lower_mark_eV": -4.7, "upper_mark_eV": -0.5}}, "shares_within_0.3_eV_of_the_valence_band_top_percent": {"O 2p": 88, "Bi 6s": 6, "Bi 6p": 3, "Ba 5d": 1, "Ta 5d": 1, "the rest": 2}, "shares_within_0.3_eV_of_the_conduction_band_bottom_percent": {"Ta 5d": 92, "O 2p": 5, "Ba 5d": 2, "the rest": 1}, "shares_of_the_highest_filled_state_percent": {"O 2p": 98, "the rest": 2}, "shares_of_the_lowest_empty_state_percent": {"Ta 5d": 93, "Ba 5d": 3, "O 2p": 3}}, "ground_state": {"method": "r²SCAN", "program": "our DFT code", "energy_above_hull_meV_per_atom": 0, "magnetic_order": "none"}, "notes_on_the_results": {"notes": ["The highest energy at which Ba 5p holds most of the states is −9.70 eV, with no empty range between that and the next filled states.", "The remaining notes are on the crystal's structure and ground state.", "Without spin–orbit coupling, a wide gap in r²SCAN of an oxide of Bi is typically within about 10% of the measured edge of absorption."]}, "run_times": {"this_property": ["Our DFT code, r²SCAN single point with density of states, 2 runs (28 atoms, 5×5×5 k-mesh, 10×10×10 k-mesh for the density of states): 3.0 min each on 16 vCPUs (AMD EPYC).", "Of these, the runs added for the analysis of the shells (methods run: r²SCAN) used 48 vCPU-minutes.", "Of these, the runs added for the analysis of the band edges (methods run: r²SCAN) used 47 vCPU-minutes.", "A calculation may also rest on runs that weren't added for it."]}}